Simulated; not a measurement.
{"formula": "La(SeO3)Cl", "space_group": "Pnma", "property": "effective masses", "method": {"name": "r²SCAN without spin–orbit coupling or phonons, as the bare bands' conductivity masses, averaged over each edge's carriers at 300 K", "program": "The DFT code and BoltzTraP2 26.3.1"}, "notes": ["A carrier's mass is the harmonic mean over directions.", "The distance to the next band is the least at one k-point, among the states within 0.1 eV of the edge.", "Coordinates of k are in the reciprocal axes of the conventional cell.", "The remaining notes are on the crystal's structure and ground state.", "The gap in r²SCAN is typically 20 to 30% too narrow, by our tests."], "caution": "Some of these results are doubtful; see the notes after them.", "values": {"electron_mass_mₑ": 5.6, "electron_masses_by_direction_mₑ": {"along b": 2.3, "along a": 13, "along c": 35}, "electron_density_of_states_mass_mₑ": 13, "effective_density_of_conduction_states_at_300_K_per_cm3": 1.2e+21, "conduction_bottom_at": "near k = (0.47, 0.43, 0.5)", "distance_to_the_next_conduction_band_eV": 0.0, "hole_mass_mₑ": 12, "hole_masses_by_direction_mₑ": {"along a": 7.8, "along b": 15, "along c": 19}, "hole_density_of_states_mass_mₑ": 18, "effective_density_of_valence_states_at_300_K_per_cm3": 1.9e+21, "valence_top_at": "near k = (0.42, 0, 0)", "distance_to_the_next_valence_band_eV": 0.0}, "structure": {"cell": {"a": 7.51, "b": 7.319, "c": 9.249}, "sites": [["La", "4c", 0.1184, 0.25, 0.0369], ["Se", "4c", 0.2151, 0.25, 0.629], ["Cl", "4c", 0.4587, 0.25, 0.1793], ["O", "4c", 0.2528, 0.25, 0.8076], ["O", "8d", 0.1462, 0.578, 0.0692]], "relaxed_in": "r²SCAN", "starting_structure": "a guess, made by putting other elements into another crystal's structure, and relaxing or resizing it with learned potentials"}, "ground_state": {"method": "r²SCAN", "program": "dft", "energy_above_hull_meV_per_atom": 0, "magnetic_order": "none"}, "notes_on_the_results": {"notes": ["Two bands meet at the conduction bottom, to within 5 meV."], "on_the_method": {"known_error": "We have no test on bands as narrow as its electrons' and holes', whose masses depend strongly on the functional, and whose real carriers often hop as small polarons."}}, "run_times": {"this_property": ["r²SCAN single point with band energies, 6 runs (24 atoms, 24 k-points): from 9 s (bands at 26 k-points) to 86 s (bands at 242 k-points) on 16 vCPUs, summing to 4.7 min.", "r²SCAN single point with band energies (24 atoms, 24 k-points, bands at 2 k-points): 31 s on 4 vCPUs (Intel Xeon).", "BoltzTraP2, band interpolation and Boltzmann transport (24 atoms, 32 bands, 615 irreducible k-points): 14 s on 4 vCPUs (Intel Xeon).", "Together these used 77 vCPU-minutes."]}}